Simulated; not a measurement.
{"formula": "Nb9W", "space_group": "P2_1/m", "property": "Bader charges", "method": {"name": "r²SCAN, with Bader's analysis of the density", "program": "our DFT code", "known_error": "In our tests on over 100 crystals, our DFT code's and VASP's mean charges of an element differed by 0.01 e in the median, and by about 0.3 e at most, in perchlorates, where our DFT code's match a calculation with all the electrons."}, "notes": ["Sites are numbered by element in the order of the structure's list, and are given only where an element's atoms differ by 0.05 e or more.", "A Bader charge is not an oxidation state: in a salt it's usually smaller, and in an alloy it also counts how the atoms share the space.", "Our own script averages the atoms' charges, and gives any maximum of the density on a bond between two like atoms of a non-metal or metalloid to those atoms.", "Electrons between the atoms, as in an electride, count as an atom's unless the density has a maximum there.", "The values leave out spin–orbit coupling."], "values": {"mean_charges_e": {"Nb": 0.1, "W": -0.91}, "charges_of_unlike_sites_e": {"Nb1": 0.08, "Nb2": 0.08, "Nb3": 0.31, "Nb4": 0.03, "Nb5": -0.03, "Nb6": 0.02, "Nb7": 0.11, "Nb8": 0.0, "Nb9": 0.3}, "mean_basin_volumes_Å3": {"Nb": 17.4, "W": 20.7}}, "structure": {"cell": {"a": 8.03, "b": 4.639, "c": 9.898, "beta": 105.51}, "sites": [["Nb", "2e", 0.0483, 0.25, 0.3942], ["Nb", "2e", 0.1497, 0.25, 0.6997], ["Nb", "2e", 0.2438, 0.25, 0.0002], ["Nb", "2e", 0.3509, 0.25, 0.3003], ["Nb", "2e", 0.4496, 0.25, 0.6012], ["Nb", "2e", 0.5493, 0.25, 0.8995], ["Nb", "2e", 0.6539, 0.25, 0.1966], ["Nb", "2e", 0.7505, 0.25, 0.5013], ["Nb", "2e", 0.8551, 0.25, 0.8061], ["W", "2e", 0.95, 0.25, 0.0988]], "relaxed_in": "r²SCAN", "starting_structure": "a guess, made by putting other elements into another crystal's structure, and relaxing or resizing it with learned potentials"}, "ground_state": {"method": "r²SCAN", "program": "our DFT code", "energy_above_hull_meV_per_atom": 7, "magnetic_order": "none"}, "run_times": {"this_property": ["Our DFT code, r²SCAN single point with Bader charges (20 atoms, 240 k-points): 34 s on 16 vCPUs (AMD EPYC)."]}}